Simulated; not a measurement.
{"title": "Ordered monolayers of R–PO(OH)₂ (R = 11-aminoundecyl) on bare Mo(110)", "method": "Plane-wave PAW DFT in VASP 6.6.1, at 0 K with no vibrations. rev-vdW-DF2 relaxed the structures, and r²SCAN+rVV10, optB88-vdW and BEEF-vdW are single points on those. The three vdW-DFs use VASP's recommended PAW datasets at 500 eV, and r²SCAN+rVV10 harder ones at 600 eV. The single points have real-space projectors, a dipole correction and on a metal a finer mesh of k-points than the relaxations. Smearing is Gaussian, of 0.15 eV on a metal and otherwise 0.03, and energies are extrapolated to none. At each density, rigid molecules with extended chains were packed from random starts, the learned potential PET-MAD-S with D3 relaxed and varied the best of those, and DFT relaxed the lowest few. The free molecule is the lowest of up to four conformers, with its chain extended. A second search on the potential began from the lowest arrangements of the heads and their protons that it had found with ethyl tails.", "known_errors": "This kind of calculation missed our marks against measured monolayers, each of which was compared at its measured density, or else at the one with the lowest energy per molecule. For 33 layers the change of work function was off by 0.5 to 0.6 eV (69 to 87%, by the functional), mostly too negative, which is about as poor as guessing one value. Only 8 of those were measured from a clean face, and there rev-vdW-DF2 was off by 0.4 eV (56%). The tilts of 22 were off by 23° (109%), mostly too large. The thicknesses of 13 were off by 18%, and the densities of 18 by 19%, both mostly too small. The energies are unchecked. A second, harder search of 55 random layers found a packing over 0.1 eV lower for 3 of them, by up to 0.3 eV (16%). It moved their changes of work function, which depend strongly on the packing, by about 0.14 eV (12%) on average, and by up to 1.6 eV. Finer k-points moved 16 layers' energies by at most 0.02 eV (0.3% on average). The layer is a perfect crystal with at most three molecules in its cell, on a flat face. So small a cell can space the heads unevenly, which overstates a layer's crowding. A real layer has disordered chains, domains and pinholes, and may rebuild the face, as thiolates do on Cu, Ag and Au by binding adatoms. The search started from the stated form of the head, with acidic protons free to move, so another form may be lower. No barrier to forming the layer, or to its falling apart, was calculated. The energies leave out the entropy that a gas loses on binding, and any solvent, so they don't by themselves say which density forms. ", "face": {"name": "bare Mo(110)", "made": "The slab was cut from the bulk crystal, with 4 atomic layers. The lowest 2 are held at the bulk's places. It keeps the lattice constants of r²SCAN+rVV10, and was relaxed again in each layer's own cell."}, "molecule": {"formula": "C₁₁H₂₆NO₃P", "smiles": "OP(=O)(O)CCCCCCCCCCCN", "R": "11-aminoundecyl"}, "equation": "R–PO(OH)₂ → RPO₃H* + ½ H₂", "notation": "* marks what is on the face, and a negative energy is downhill from the clean face and the gas. A tilt is from the face's normal, and the thickness runs from the clean face's highest atom to each molecule's highest, both other than H, and is averaged over the cell's molecules. The change of work function is that of the vacuum level over the face, against that under the slab.", "layers": [{"molecules_per_nm²": 4.77, "area_per_molecule_Å²": 21.0, "molecules_in_the_cell": 1, "k_points": "9×10", "energy_of_the_equation_per_molecule_eV": {"rev-vdW-DF2": -3.8, "r²SCAN+rVV10": -4.06, "optB88-vdW": -4.3, "BEEF-vdW": -3.09}, "energy_per_area_in_rev-vdW-DF2_eV_per_nm²": -18.1, "change_of_work_function_eV": {"r²SCAN+rVV10": -3.67}, "work_function_of_the_clean_slab_eV": {"rev-vdW-DF2": 4.83, "r²SCAN+rVV10": 4.76, "optB88-vdW": 4.85, "BEEF-vdW": 4.79}, "tilt_of_each_tail_degrees": [33], "thickness_Å": 15.8, "gauche_bonds_within_the_cell's_tails": 0, "each_molecule's_bonds_to_the_face_Å": ["O–Mo 2.17, O–Mo 2.24, O–Mo 2.38"], "packings_relaxed_with_the_potential": 239, "DFT's_other_packings_above_it_eV_per_molecule": [0.02, 0.09, 0.17]}, {"molecules_per_nm²": 4.09, "area_per_molecule_Å²": 24.5, "molecules_in_the_cell": 2, "k_points": "5×8", "energy_of_the_equation_per_molecule_eV": {"rev-vdW-DF2": -3.68, "r²SCAN+rVV10": -3.89, "optB88-vdW": -4.18, "BEEF-vdW": -3.08}, "energy_per_area_in_rev-vdW-DF2_eV_per_nm²": -15.1, "change_of_work_function_eV": {"r²SCAN+rVV10": -3.02}, "work_function_of_the_clean_slab_eV": {"rev-vdW-DF2": 4.84, "r²SCAN+rVV10": 4.77, "optB88-vdW": 4.85, "BEEF-vdW": 4.8}, "tilt_of_each_tail_degrees": [46, 40], "thickness_Å": 14.3, "gauche_bonds_within_the_cell's_tails": 0, "each_molecule's_bonds_to_the_face_Å": ["O–Mo 2.27, O–Mo 2.29, O–Mo 2.33, O–Mo 2.35", "O–Mo 2.24, O–Mo 2.27, O–Mo 2.53"], "packings_relaxed_with_the_potential": 238, "DFT's_other_packings_above_it_eV_per_molecule": [0.03, 0.03, 0.03, 0.12]}, {"molecules_per_nm²": 3.58, "area_per_molecule_Å²": 28.0, "molecules_in_the_cell": 1, "k_points": "8×8", "energy_of_the_equation_per_molecule_eV": {"rev-vdW-DF2": -3.61, "r²SCAN+rVV10": -3.84, "optB88-vdW": -4.12, "BEEF-vdW": -2.92}, "energy_per_area_in_rev-vdW-DF2_eV_per_nm²": -12.9, "change_of_work_function_eV": {"r²SCAN+rVV10": -1.97}, "work_function_of_the_clean_slab_eV": {"rev-vdW-DF2": 4.86, "r²SCAN+rVV10": 4.76, "optB88-vdW": 4.85, "BEEF-vdW": 4.79}, "tilt_of_each_tail_degrees": [53], "thickness_Å": 12.2, "gauche_bonds_within_the_cell's_tails": 0, "each_molecule's_bonds_to_the_face_Å": ["O–Mo 2.15, O–Mo 2.26, O–Mo 2.28"], "packings_relaxed_with_the_potential": 237, "DFT's_other_packings_above_it_eV_per_molecule": [0.08, 0.09, 0.11, 0.15]}], "between_the_densities": {"molecules_per_nm²_with_the_lowest_energy_per_molecule": {"rev-vdW-DF2": 4.77, "r²SCAN+rVV10": 4.77, "optB88-vdW": 4.77, "BEEF-vdW": 4.77}, "one_density_is_within_0.05_eV_of_the_lowest_in_every_method": true, "energy_of_each_added_molecule_eV": {"from 3.58 to 4.09 per nm²": {"rev-vdW-DF2": -4.2, "r²SCAN+rVV10": -4.3, "optB88-vdW": -4.6, "BEEF-vdW": -4.2}, "from 4.09 to 4.77 per nm²": {"rev-vdW-DF2": -4.5, "r²SCAN+rVV10": -5.1, "optB88-vdW": -5.0, "BEEF-vdW": -3.2}}, "note": "An added molecule's energy is a small difference between two layers, which magnifies their errors several times."}, "structure_of_one_layer": {"molecules_per_nm²": 4.77, "cell_Å": [[0.908, 5.134, 0.0], [-3.63, 2.567, 0.0], [0.0, 0.0, 42.0]], "atoms_Å": ["Mo -2.72 3.85 1.00 held", "Mo -1.82 5.13 3.22 held", "Mo -1.81 1.29 5.45", "Mo -0.90 2.57 7.60", "Mo 0.00 3.85 1.00 held", "Mo 0.00 0.00 3.22 held", "Mo -2.72 3.85 5.44", "Mo -1.81 5.13 7.61", "Mo -1.82 1.28 1.00 held", "Mo -0.91 2.57 3.22 held", "Mo 0.00 3.85 5.46", "Mo -0.01 -0.00 7.65", "O -0.05 -0.18 9.81", "P -0.25 -1.59 10.34", "O 0.77 -2.61 9.84", "O -1.70 -2.24 9.96", "C -0.28 -1.53 12.14", "C 0.89 -0.76 12.77", "C 0.73 -0.61 14.28", "C 1.83 0.20 14.95", "C 1.59 0.43 16.44", "C 2.67 1.26 17.12", "C 2.40 1.53 18.60", "C 3.48 2.37 19.28", "C 3.22 2.65 20.76", "C 4.28 3.56 21.38", "C 4.03 3.83 22.86", "N 5.00 4.82 23.37", "H -2.41 -1.51 10.04", "H -1.23 -1.05 12.42", "H -0.32 -2.57 12.52", "H 0.94 0.24 12.30", "H 1.85 -1.26 12.52", "H 0.67 -1.62 14.75", "H -0.25 -0.14 14.49", "H 2.81 -0.29 14.80", "H 1.91 1.19 14.45", "H 1.50 -0.55 16.96", "H 0.61 0.92 16.58", "H 2.78 2.23 16.59", "H 3.65 0.75 17.01", "H 1.42 2.03 18.71", "H 2.30 0.56 19.14", "H 3.58 3.33 18.73", "H 4.46 1.87 19.17", "H 2.22 3.11 20.87", "H 3.19 1.69 21.31", "H 4.31 4.53 20.84", "H 5.28 3.10 21.26", "H 4.05 2.87 23.41", "H 3.02 4.26 22.99", "H 5.96 4.48 23.22", "H 4.89 4.94 24.38"]}, "run_times": ["rev-vdW-DF2 relaxation of a molecule in VASP, with the learned potential PET-MAD-S choosing the steps, 4 runs (42 atoms): 250 to 518 s each on 32 vCPUs (AMD EPYC, Intel Xeon).", "single points of a molecule in VASP, in rev-vdW-DF2, optB88-vdW, BEEF-vdW (42 atoms): 497 s on 32 vCPUs (AMD EPYC).", "single points of a molecule in VASP, in r²SCAN+rVV10 (42 atoms): 528 s on 32 vCPUs (Intel Xeon).", "rev-vdW-DF2 relaxation of a molecule in VASP, with the learned potential PET-MAD-S choosing the steps (2 atoms): 160 s on 8 vCPUs (AMD EPYC).", "single points of a molecule in VASP, in rev-vdW-DF2, optB88-vdW, BEEF-vdW (2 atoms): 206 s on 8 vCPUs (AMD EPYC).", "single points of a molecule in VASP, in r²SCAN+rVV10 (2 atoms): 183 s on 8 vCPUs (AMD EPYC).", "search over packings with the learned potential PET-MAD-S and D3, 12 runs (24 to 57 atoms): 127 to 852 s each on 16 vCPUs (AMD EPYC, Intel Xeon).", "rev-vdW-DF2 relaxation in VASP, with the learned potential PET-MAD-S choosing the steps, 15 runs (53 to 110 atoms): 878 to 15,453 s each on 32 vCPUs (AMD EPYC, Intel Xeon).", "rev-vdW-DF2 relaxation in VASP, with the learned potential PET-MAD-S choosing the steps, 8 runs (12 to 28 atoms): 754 to 3,658 s each on 16 vCPUs (AMD EPYC).", "single points in VASP, in rev-vdW-DF2, optB88-vdW, BEEF-vdW, 5 runs (53 to 110 atoms): 1,589 to 4,089 s each on 32 vCPUs (AMD EPYC, Intel Xeon).", "single points in VASP, in r²SCAN+rVV10, 6 runs (12 to 110 atoms): 1,374 to 10,755 s each on 32 vCPUs (AMD EPYC, Intel Xeon).", "single points in VASP, in rev-vdW-DF2, with spin, 3 runs (53 to 110 atoms): 608 to 2,497 s each on 32 vCPUs (AMD EPYC, Intel Xeon).", "single points in VASP, in rev-vdW-DF2, optB88-vdW, BEEF-vdW, 5 runs (12 to 28 atoms): 2,645 to 5,576 s each on 16 vCPUs (AMD EPYC).", "search over packings with the learned potential PET-MAD-S and D3, 6 runs (52 to 110 atoms): 404 to 1,140 s each on 32 vCPUs (AMD EPYC, Intel Xeon)."]}